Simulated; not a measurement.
{"series": "The ideal strength of WC-type crystals in tension along [1 0 -1 1]", "what_changes": "the crystal", "about": "These values are gathered from the members' own records, and the series may have further members that aren't given here. A pair of members is compared in the methods that have both. The methods disagree on it if two put it in opposite orders, each by more than any stated margin, and it's otherwise too close to tell if one is within that margin. Signs are counted likewise. A percentage is null where the mean size is within the margin. Agreement between methods doesn't show that they're right.", "quantities": [{"quantity": "the peak stress, in GPa", "methods_and_checks": ["The ideal strength is the first peak of the true stress against the engineering strain, along a path that keeps the cell's periodicity and the symmetry that the load leaves. It is an upper bound for a crystal with no defects, and real ones usually fail far below it. Each functional followed its own path in VASP 6.6.1 (a patched build). On the cases calculated so far, the main method missed its check against published measurements, most of them taken from abstracts or at second hand: the limit in tension should be at least the strength of the best whiskers, nanowires and sheets, and was 2.4 times that at the median of 31 axes. But it was over 10% below in 5, mostly fcc metals along [1 1 0], whose measurements are themselves doubtful. Over all, the order was right in 84% of the pairs whose measurements differ by over 30%."], "members": [{"member": "WC-type TaN", "r2SCAN": 38.8, "PBEsol": 38.6, "RPBE": 33.2}, {"member": "WC-type WC", "r2SCAN": 48.4, "PBEsol": 49.6, "RPBE": 43.8}], "agreement": {"margin": 0.2, "all methods": {"on_each_member's_sign": {"agree": 2, "disagree": 0}, "on_each_pair's_order": {"agree": 1, "disagree": 0}}, "PBEsol against r2SCAN": {"on_each_member's_sign": {"agree": 2, "disagree": 0}, "on_each_pair's_order": {"agree": 1, "disagree": 0}, "mean_difference": 0.5, "mean_absolute_difference_as_percent_of_the_mean_size": 1.6, "mean_absolute_difference_in_changes_between_members_as_percent_of_their_mean_size": 14.6}, "RPBE against r2SCAN": {"on_each_member's_sign": {"agree": 2, "disagree": 0}, "on_each_pair's_order": {"agree": 1, "disagree": 0}, "mean_difference": -5.1, "mean_absolute_difference_as_percent_of_the_mean_size": 11.7, "mean_absolute_difference_in_changes_between_members_as_percent_of_their_mean_size": 10.4}}}, {"quantity": "the strain at the peak, in per cent", "methods_and_checks": ["The ideal strength is the first peak of the true stress against the engineering strain, along a path that keeps the cell's periodicity and the symmetry that the load leaves. It is an upper bound for a crystal with no defects, and real ones usually fail far below it. Each functional followed its own path in VASP 6.6.1 (a patched build). On the cases calculated so far, the main method missed its check against published measurements, most of them taken from abstracts or at second hand: the limit in tension should be at least the strength of the best whiskers, nanowires and sheets, and was 2.4 times that at the median of 31 axes. But it was over 10% below in 5, mostly fcc metals along [1 1 0], whose measurements are themselves doubtful. Over all, the order was right in 84% of the pairs whose measurements differ by over 30%."], "members": [{"member": "WC-type TaN", "r2SCAN": 11.7, "PBEsol": 11.5, "RPBE": 11.3}, {"member": "WC-type WC", "r2SCAN": 12.5, "PBEsol": 12.5, "RPBE": 12.5}], "agreement": {"margin": 2.0, "all methods": {"on_each_member's_sign": {"agree": 2, "disagree": 0}, "on_each_pair's_order": {"agree": 0, "disagree": 0, "too_close_to_tell": 1}}, "PBEsol against r2SCAN": {"on_each_member's_sign": {"agree": 2, "disagree": 0}, "on_each_pair's_order": {"agree": 0, "disagree": 0, "too_close_to_tell": 1}, "mean_difference": -0.1, "mean_absolute_difference_as_percent_of_the_mean_size": 0.8, "mean_absolute_difference_in_changes_between_members_as_percent_of_their_mean_size": null}, "RPBE against r2SCAN": {"on_each_member's_sign": {"agree": 2, "disagree": 0}, "on_each_pair's_order": {"agree": 0, "disagree": 0, "too_close_to_tell": 1}, "mean_difference": -0.2, "mean_absolute_difference_as_percent_of_the_mean_size": 1.7, "mean_absolute_difference_in_changes_between_members_as_percent_of_their_mean_size": null}}}]}